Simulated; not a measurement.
{"material": "amorphous Al₅₅Si₄₅ oxynitride with 24% N", "family": "silicate, aluminate and oxynitride glasses", "design": {"Al": 55, "Mg": 0, "Sr": 0, "La": 0, "Y": 0, "Sc": 0, "Ta": 0, "Ti": 0, "nitrogen": 24}, "nominal_atomic_percent": {"Al": 21.65, "Si": 17.71, "O": 46.08, "N": 14.55}, "method": "One small cell of this glass, which a learned potential quenched from the melt. r²SCAN in the DFT code relaxed the atoms without spin, in a cell whose volume the potential had set, and HSE06 was run on the result. A gap lies between a cell's highest filled and lowest empty levels at Γ, so tail and defect states count. The formation energy is from the elements' crystals and O₂ and N₂ molecules, with no correction. The quench is many orders of magnitude faster than any real melt's, and the glass has no hydrogen or pores, so a deposited film may be denser or lighter. This composition may crystallise, unmix or lose nitrogen when it is really melted.", "check_against_measurements": "None of these values has been checked against measurements.", "atoms_in_the_cell": {"Al": 18, "N": 12, "O": 37, "Si": 14}, "shows_crystalline_order": false, "formation_energy_ev_per_atom": -2.486, "r2scan_gap_ev": 3.566, "hse06_gap_ev": 4.468, "relaxation": {"converged": true, "steps": 6, "energy_change_ev": -0.076, "largest_force_left_ev_per_angstrom": 0.022}, "structure_from_the_learned_potential": {"cubic_cell_side_angstrom": 9.915, "positions_angstrom": {"Al": [[5.371, 5.808, 4.097], [3.623, 6.586, 8.568], [8.973, 3.455, 3.753], [1.306, 9.028, 5.994], [6.981, 1.943, 6.709], [1.499, 6.936, 0.739], [6.939, 5.619, 1.44], [8.418, 5.975, 3.988], [3.954, 1.219, 6.38], [0.653, 6.677, 7.5], [7.36, 7.335, 6.479], [5.709, 9.075, 7.849], [6.748, 1.303, 3.647], [2.249, 3.861, 3.342], [5.241, 8.741, 4.623], [9.778, 8.806, 3.029], [1.518, 0.338, 8.268], [5.881, 1.507, 1.04]], "N": [[0.804, 4.66, 7.121], [9.35, 3.01, 0.443], [8.265, 3.266, 7.513], [8.764, 0.885, 9.222], [8.756, 6.337, 7.031], [6.439, 9.346, 3.418], [0.342, 8.902, 7.642], [8.394, 0.69, 6.485], [8.202, 4.736, 2.525], [4.285, 5.2, 9.58], [0.454, 9.722, 4.556], [3.178, 2.928, 6.694]], "O": [[5.916, 8.345, 6.186], [0.511, 1.02, 1.748], [2.305, 5.218, 4.449], [1.087, 8.471, 1.626], [1.808, 7.322, 6.038], [7.063, 7.332, 1.546], [5.559, 3.991, 7.531], [5.133, 1.71, 2.67], [6.231, 2.083, 5.143], [6.102, 9.716, 0.677], [8.786, 4.549, 5.089], [5.421, 2.666, 9.803], [3.061, 6.707, 1.458], [3.11, 4.113, 1.889], [5.314, 5.487, 2.329], [2.833, 2.359, 3.948], [9.435, 7.258, 3.644], [0.324, 5.681, 0.887], [7.466, 8.599, 8.01], [0.545, 3.715, 2.815], [3.597, 5.73, 6.817], [4.132, 0.275, 4.762], [6.879, 4.89, 9.798], [4.161, 7.153, 4.553], [0.597, 2.381, 5.581], [2.991, 0.216, 2.387], [4.848, 4.486, 5.033], [4.503, 8.031, 8.432], [0.915, 2.113, 8.096], [8.542, 9.48, 1.803], [6.888, 6.461, 4.76], [2.266, 0.219, 9.784], [2.548, 0.184, 6.822], [5.462, 0.889, 7.374], [7.482, 1.775, 1.821], [1.855, 6.872, 8.874], [8.563, 1.788, 4.035]], "Si": [[1.464, 3.136, 6.814], [1.77, 0.059, 1.365], [3.751, 1.2, 3.399], [8.906, 1.249, 1.045], [6.941, 8.896, 1.847], [9.594, 4.345, 1.466], [3.913, 5.357, 1.318], [9.024, 4.661, 6.776], [8.735, 9.665, 7.877], [9.499, 1.079, 5.235], [2.922, 6.341, 5.369], [4.302, 4.181, 6.505], [9.227, 2.524, 8.735], [5.574, 4.153, 9.195]]}}, "structure_relaxed_by_dft": {"cubic_cell_side_angstrom": 9.915, "positions_angstrom": {"Al": [[5.383, 5.806, 4.081], [3.612, 6.584, 8.585], [8.944, 3.468, 3.747], [1.309, 9.038, 5.998], [7.002, 1.944, 6.7], [1.486, 6.929, 0.75], [6.926, 5.627, 1.42], [8.421, 5.994, 3.963], [3.967, 1.222, 6.388], [0.638, 6.676, 7.505], [7.36, 7.354, 6.477], [5.706, 9.074, 7.887], [6.74, 1.294, 3.652], [2.237, 3.849, 3.341], [5.258, 8.737, 4.629], [9.778, 8.796, 3.038], [1.518, 0.343, 8.28], [5.888, 1.504, 1.033]], "N": [[0.802, 4.67, 7.122], [9.33, 3.013, 0.443], [8.279, 3.26, 7.501], [8.763, 0.884, 9.22], [8.745, 6.336, 7.022], [6.458, 9.339, 3.428], [0.347, 8.918, 7.638], [8.396, 0.689, 6.485], [8.189, 4.747, 2.514], [4.278, 5.194, 9.591], [0.447, 9.72, 4.561], [3.188, 2.93, 6.682]], "O": [[5.911, 8.345, 6.202], [0.526, 1.04, 1.733], [2.304, 5.223, 4.44], [1.077, 8.475, 1.62], [1.816, 7.334, 6.02], [7.079, 7.329, 1.563], [5.558, 4.027, 7.533], [5.123, 1.702, 2.665], [6.217, 2.077, 5.151], [6.113, 9.711, 0.679], [8.772, 4.567, 5.083], [5.451, 2.662, 9.787], [3.038, 6.696, 1.472], [3.117, 4.084, 1.897], [5.302, 5.487, 2.315], [2.824, 2.344, 3.939], [9.473, 7.239, 3.637], [0.311, 5.673, 0.876], [7.471, 8.595, 8.018], [0.527, 3.724, 2.815], [3.593, 5.729, 6.813], [4.143, 0.281, 4.763], [6.891, 4.888, 9.785], [4.17, 7.143, 4.542], [0.603, 2.389, 5.592], [3.0, 0.192, 2.376], [4.865, 4.49, 5.029], [4.495, 8.027, 8.455], [0.916, 2.115, 8.101], [8.55, 9.477, 1.8], [6.89, 6.483, 4.733], [2.278, 0.195, 9.785], [2.559, 0.188, 6.836], [5.473, 0.879, 7.376], [7.482, 1.771, 1.845], [1.843, 6.862, 8.881], [8.553, 1.803, 4.065]], "Si": [[1.471, 3.139, 6.821], [1.763, 0.054, 1.358], [3.745, 1.193, 3.394], [8.908, 1.245, 1.043], [6.945, 8.895, 1.854], [9.576, 4.346, 1.458], [3.888, 5.343, 1.317], [9.025, 4.659, 6.77], [8.732, 9.665, 7.875], [9.504, 1.088, 5.24], [2.926, 6.343, 5.362], [4.308, 4.189, 6.503], [9.218, 2.519, 8.739], [5.576, 4.158, 9.198]]}}, "run_times": ["a learned potential's quench at 7 K/ps in LAMMPS, 4 melts to a run, 4 runs (399 to 401 atoms): 4,212 to 4,991 s each on 4 vCPUs (AMD EPYC).", "a learned potential's quench of 6 small cells in LAMMPS (81 atoms): 264 s on 4 vCPUs (AMD EPYC).", "r²SCAN relaxation, 6 runs (79 to 81 atoms): 15 to 30 s each on 16 vCPUs (AMD EPYC).", "r²SCAN single point, 6 runs (79 to 81 atoms): 6 to 15 s each on 16 vCPUs (AMD EPYC, Intel Xeon).", "HSE06 single point, 6 runs (79 to 81 atoms): 11 to 38 s each on 16 vCPUs (AMD EPYC, Intel Xeon)."]}